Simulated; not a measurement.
{"formula": "Ir2In2B", "space_group": "Immm", "property": "plasma frequency and Fermi velocity", "method": {"name": "r²SCAN", "program": "The DFT code and BoltzTraP2 26.3.1", "known_error": "In our tests on 28 metals, its plasma frequencies missed the measured ones by 13% in the median and were mostly too high, most of all in the magnets Fe and FeSn, at 1.7 and 2.6 times the measured."}, "notes": ["BoltzTraP2 interpolated the bands from 1066 irreducible k-points. The sums over the Fermi surface are at 300 K, without spin–orbit coupling. The plasma frequency is Drude's, unscreened. All electrons are taken to have one mean free path λ, which isn't calculated. Correlations that make electrons heavier are left out."], "structure": {"cell": {"a": 3.318, "b": 5.597, "c": 8.583}, "sites": [["Ir", "4g", 0, 0.2365, 0], ["In", "4i", 0, 0, 0.2963], ["B", "2b", 0, 0.5, 0.5]], "relaxed_in": "r²SCAN", "starting_structure": "a guess, made by putting other elements into another crystal's structure, and relaxing or resizing it with learned potentials"}, "values": {"plasma_frequency_eV": 5.56, "rms_fermi_velocity_1e5_m_per_s": 8.19, "resistivity_times_mean_free_path_1e-16_ohm_m2": 13.7, "lowest_plasma_frequency_eV": 4.01, "highest_plasma_frequency_eV": 7.16, "resistivity_times_mean_free_path_along_best_axis_1e-16_ohm_m2": 8.53, "resistivity_times_mean_free_path_along_worst_axis_1e-16_ohm_m2": 23.4}, "ground_state": {"method": "r²SCAN", "program": "dft", "energy_above_hull_meV_per_atom": 0, "magnetic_order": "none"}, "notes_on_the_results": {"notes": ["The plasma frequency is 7.16 eV along a, 5.04 along c and 4.01 along b, with a root mean square of 5.56. On their own k-mesh, these sums have 0.28 states per eV and atom at the Fermi level.", "The resistivity times λ is 8.53 × 10⁻¹⁶ Ω m² along a, 16.8 along c and 23.4 along b, with a harmonic mean of 13.7."]}, "run_times": {"this_property": ["r²SCAN single point with band energies, 4 runs (5 atoms, 576 k-points): from 11 s (bands at 192 k-points) to 23 s (bands at 320 k-points) on 4 vCPUs (AMD EPYC), summing to 69 s.", "r²SCAN single point with band energies (5 atoms, 576 k-points, bands at 1,066 k-points): 9 s on 16 vCPUs (AMD EPYC).", "BoltzTraP2, band interpolation and Boltzmann transport, 3 runs (5 atoms, 3 bands): from 10 s (192 irreducible k-points) to 15 s (1,066 irreducible k-points) on 4 vCPUs (AMD EPYC), summing to 37 s.", "Together these used 9.5 vCPU-minutes."]}}